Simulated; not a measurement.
{"series": "The (110) films of TiN (rock salt)", "what_changes": "the thickness", "about": "These values are gathered from the members' own records, and the series may have further members that aren't given here. A pair of members is compared in the methods that have both. The methods disagree on it if two put it in opposite orders, each by more than any stated margin, and it's otherwise too close to tell if one is within that margin. Signs are counted likewise. A percentage is null where the mean size is within the margin. Agreement between methods doesn't show that they're right.", "quantities": [{"quantity": "the ballistic conductance per area along [1-10], in 1/(fΩ m²)", "methods_and_checks": ["Plane-wave DFT in VASP, for perfect, free-standing cuts through the crystal, relaxed in r²SCAN in their shortest repeat, and scaled to each other method's lattice. Sizes are nominal. The ballistic conductance counts the open channels at 300 K, and isn't a resistivity. It hasn't been checked against measurements."], "members": [{"member": "0.45 nm, of Ti3N3", "r²SCAN": 0.934, "PBEsol": 0.954, "RPBE": 0.922}, {"member": "0.75 nm, of Ti5N5", "note": "It has moments in r²SCAN, unlike the bulk in these runs. r²SCAN tends to overestimate a metal's moments, so they may be too large or spurious. The methods differ by over half on the largest moment, which is part of their spread. In r²SCAN two starts ended in different states of the spins, and this is the lowest that we found.", "r²SCAN": 0.822, "PBEsol": 0.935, "RPBE": 0.891}, {"member": "1.20 nm, of Ti8N8", "r²SCAN": 0.736, "PBEsol": 0.749, "RPBE": 0.729}, {"member": "1.80 nm, of Ti12N12", "note": "It has moments in r²SCAN, unlike the bulk in these runs. r²SCAN tends to overestimate a metal's moments, so they may be too large or spurious. The methods differ by over half on the largest moment, which is part of their spread.", "r²SCAN": 0.769, "PBEsol": 0.814, "RPBE": 0.795}, {"member": "2.99 nm, of Ti20N20", "r²SCAN": 0.808, "PBEsol": 0.858, "RPBE": 0.802}], "agreement": {"margin": 0.04, "all methods": {"on_each_member's_sign": {"agree": 5, "disagree": 0}, "on_each_pair's_order": {"agree": 6, "disagree": 0, "too_close_to_tell": 4}}, "PBEsol against r²SCAN": {"on_each_member's_sign": {"agree": 5, "disagree": 0}, "on_each_pair's_order": {"agree": 6, "disagree": 0, "too_close_to_tell": 4}, "mean_difference": 0.0482, "mean_absolute_difference_as_percent_of_the_mean_size": 5.9, "mean_absolute_difference_in_changes_between_members_as_percent_of_their_mean_size": 51.2}, "RPBE against r²SCAN": {"on_each_member's_sign": {"agree": 5, "disagree": 0}, "on_each_pair's_order": {"agree": 6, "disagree": 0, "too_close_to_tell": 4}, "mean_difference": 0.014, "mean_absolute_difference_as_percent_of_the_mean_size": 2.9, "mean_absolute_difference_in_changes_between_members_as_percent_of_their_mean_size": 43.4}}}, {"quantity": "the ballistic conductance per area along [001], in 1/(fΩ m²)", "methods_and_checks": ["Plane-wave DFT in VASP, for perfect, free-standing cuts through the crystal, relaxed in r²SCAN in their shortest repeat, and scaled to each other method's lattice. Sizes are nominal. The ballistic conductance counts the open channels at 300 K, and isn't a resistivity. It hasn't been checked against measurements."], "members": [{"member": "0.45 nm, of Ti3N3", "r²SCAN": 0.845, "PBEsol": 0.854, "RPBE": 0.832}, {"member": "0.75 nm, of Ti5N5", "note": "It has moments in r²SCAN, unlike the bulk in these runs. r²SCAN tends to overestimate a metal's moments, so they may be too large or spurious. The methods differ by over half on the largest moment, which is part of their spread. In r²SCAN two starts ended in different states of the spins, and this is the lowest that we found.", "r²SCAN": 0.953, "PBEsol": 0.868, "RPBE": 0.86}, {"member": "1.20 nm, of Ti8N8", "r²SCAN": 0.994, "PBEsol": 1.01, "RPBE": 0.979}, {"member": "1.80 nm, of Ti12N12", "note": "It has moments in r²SCAN, unlike the bulk in these runs. r²SCAN tends to overestimate a metal's moments, so they may be too large or spurious. The methods differ by over half on the largest moment, which is part of their spread.", "r²SCAN": 1.0, "PBEsol": 1.03, "RPBE": 0.996}, {"member": "2.99 nm, of Ti20N20", "r²SCAN": 1.01, "PBEsol": 1.02, "RPBE": 0.989}], "agreement": {"margin": 0.03, "all methods": {"on_each_member's_sign": {"agree": 5, "disagree": 0}, "on_each_pair's_order": {"agree": 6, "disagree": 0, "too_close_to_tell": 4}}, "PBEsol against r²SCAN": {"on_each_member's_sign": {"agree": 5, "disagree": 0}, "on_each_pair's_order": {"agree": 6, "disagree": 0, "too_close_to_tell": 4}, "mean_difference": -0.004, "mean_absolute_difference_as_percent_of_the_mean_size": 3.1, "mean_absolute_difference_in_changes_between_members_as_percent_of_their_mean_size": 62.9}, "RPBE against r²SCAN": {"on_each_member's_sign": {"agree": 5, "disagree": 0}, "on_each_pair's_order": {"agree": 6, "disagree": 0, "too_close_to_tell": 4}, "mean_difference": -0.0292, "mean_absolute_difference_as_percent_of_the_mean_size": 3.0, "mean_absolute_difference_in_changes_between_members_as_percent_of_their_mean_size": 49.3}}}, {"quantity": "the excess energy over the bulk and any surplus element, for the nominal surface, as a mean of both faces, in J/m²", "methods_and_checks": ["Plane-wave DFT in VASP, for perfect, free-standing cuts through the crystal, relaxed in r²SCAN in their shortest repeat, and scaled to each other method's lattice. Sizes are nominal. The ballistic conductance counts the open channels at 300 K, and isn't a resistivity. It hasn't been checked against measurements."], "members": [{"member": "0.45 nm, of Ti3N3", "r²SCAN": 3.11, "PBEsol": 3.13, "RPBE": 2.52}, {"member": "0.75 nm, of Ti5N5", "note": "It has moments in r²SCAN, unlike the bulk in these runs. r²SCAN tends to overestimate a metal's moments, so they may be too large or spurious. The methods differ by over half on the largest moment, which is part of their spread. In r²SCAN two starts ended in different states of the spins, and this is the lowest that we found.", "r²SCAN": 3.0, "PBEsol": 3.06, "RPBE": 2.42}, {"member": "1.20 nm, of Ti8N8", "r²SCAN": 2.97, "PBEsol": 3.01, "RPBE": 2.38}, {"member": "1.80 nm, of Ti12N12", "note": "It has moments in r²SCAN, unlike the bulk in these runs. r²SCAN tends to overestimate a metal's moments, so they may be too large or spurious. The methods differ by over half on the largest moment, which is part of their spread.", "r²SCAN": 2.95, "PBEsol": 3.0, "RPBE": 2.37}, {"member": "2.99 nm, of Ti20N20", "r²SCAN": 2.95, "PBEsol": 2.99, "RPBE": 2.36}], "agreement": {"margin": 0.03, "all methods": {"on_each_member's_sign": {"agree": 5, "disagree": 0}, "on_each_pair's_order": {"agree": 6, "disagree": 0, "too_close_to_tell": 4}}, "PBEsol against r²SCAN": {"on_each_member's_sign": {"agree": 5, "disagree": 0}, "on_each_pair's_order": {"agree": 6, "disagree": 0, "too_close_to_tell": 4}, "mean_difference": 0.042, "mean_absolute_difference_as_percent_of_the_mean_size": 1.4, "mean_absolute_difference_in_changes_between_members_as_percent_of_their_mean_size": 24.3}, "RPBE against r²SCAN": {"on_each_member's_sign": {"agree": 5, "disagree": 0}, "on_each_pair's_order": {"agree": 6, "disagree": 0, "too_close_to_tell": 4}, "mean_difference": -0.586, "mean_absolute_difference_as_percent_of_the_mean_size": 19.6, "mean_absolute_difference_in_changes_between_members_as_percent_of_their_mean_size": 8.1}}}]}